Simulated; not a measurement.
{"property": "nucleation of a metal on a surface: a small cluster, flat against heaped", "metal": "Sb", "atoms": 2, "substrate": "bare Ge(100), with buckled dimers (p(2×2))", "series": ["Sb clusters on bare Ge(100), with buckled dimers (p(2×2)), by the number of atoms", "Clusters of 2 atoms on bare Ge(100), with buckled dimers (p(2×2)), by the metal", "Clusters of 2 Sb atoms, by the substrate"], "slab": "The slab was cut from the bulk crystal, with 7 atomic layers and an H-capped back. The lowest 2 layers and their H are held. Its cell has 72 atoms. The p(2×2) buckling stands in for the real face's closely related c(4×2).", "method": "Plane-wave PAW DFT, with a dipole correction, a 2×2 k-mesh shifted off Γ and 0.03 eV of Gaussian smearing, from which the energies are extrapolated to none. r²SCAN+rVV10 (cutoff 510 eV) chose the structures. PBEsol (510 eV) and rev-vdW-DF2 (510 eV) relaxed those again wherever they give a value, with no wider search. All are on r²SCAN+rVV10's lattice. HSE06+D3(BJ) (510 eV) gives single points on r²SCAN+rVV10's structures. In the DFT code each final energy had a search for lower electronic states with collinear spins, which doesn't try every magnetic order. There is no spin–orbit, zero-point or thermal term, and no vibrations were calculated. The free atom is in each method's lowest state, which needn't be the real atom's.", "search": "The learned potentials PET-MAD-S v1.6.0 and PET-OMat-S v1.0.0 (with D3) and a third one relaxed 350 random, grown and altered starts, and any that split or came within 4.3 Å of its periodic image was dropped. r²SCAN+rVV10 at 450 eV on a 1×1 k-mesh shifted off Γ began to relax 12 of their low structures, and went on with 4, of which 3 had the full settings. A potential also chose some of the relaxations' steps, but every structure here ends on DFT's own forces (at most 0.06 eV/Å, or 0.08 in the other relaxed methods).", "definitions": "A cluster is heaped if an atom sits on top of others, or stands over 1.2 Å above one and clearly further from the slab, so an upright one counts. Any other is called flat, and can be tilted, puckered or even three-dimensional. Either may be a saddle. One under which a bond of the slab has parted counts apart, as reacted. Reactions, alloying and defects weren't searched for. But for their difference, the energies are of the lower of flat and heaped, and a positive binding is a gain.", "known_errors": "This method missed our own marks against measurements. In r²SCAN+rVV10, dimers' binding on metals had a median error of 47% (0.09 eV; always guessing the measured median gives 34%), too strong in 6 of 14, with the right sign in 10 of 11 changes over 0.1 eV. Lone atoms' binding, nearly all on metals, had a median error of 26% (0.53 eV; always guessing the measured median gives 15%), too strong in 21 of 26, with the right sign in 48 of 62 changes over 0.1 eV. Whether the flat cluster of six is the lower gave the observed wetting in 50 of 59 pairs, and wrongly said 'wets' in 9 and 'does not wet' in 0, while guessing that metals alone are wetted gets 50. No nitride, silica or passivated face was among these. A search of twice the effort from another seed, on 25 random pairs of this sort, ended over 0.1 eV lower for 8 of 129 structures and as much higher for 1 (by at most 1.2 eV, or 11% of that one's binding against free atoms). It found 6 forms that the first hadn't, and missed 3. With a denser mesh (and a metal one layer thicker) or a wider sheet, the binding per atom of 12 clusters of four against free atoms moved by at most 0.09 eV (2%). Heaped less flat moved by at most 0.11 eV (10% of its mean size), but for one case whose new search missed the lowest heap, by 2.0 eV.", "doubts": ["Some of these results are doubtful; see the notes after them."], "energies_eV": {"heaped less flat, for the whole cluster (positive if flat is lower)": {"r²SCAN+rVV10": 2.76, "PBEsol": 2.56, "HSE06+D3(BJ)": 2.84}, "binding per atom, against lone adatoms": {"r²SCAN+rVV10": 0.63, "PBEsol": 0.62, "rev-vdW-DF2": 0.38, "HSE06+D3(BJ)": 0.64}, "binding of the last atom, against a lone adatom": {"r²SCAN+rVV10": 1.25, "PBEsol": 1.23, "rev-vdW-DF2": 0.75, "HSE06+D3(BJ)": 1.28}, "binding per atom, against free atoms": {"r²SCAN+rVV10": 3.27, "PBEsol": 3.47, "rev-vdW-DF2": 3.17, "HSE06+D3(BJ)": 3.33}}, "agreement_on_the_sign": {"heaped less flat, for the whole cluster (positive if flat is lower)": "all 3 methods agree", "binding per atom, against lone adatoms": "all 4 methods agree"}, "changes_of_form": ["In rev-vdW-DF2 the heaped cluster became flat."], "structures_in_r²SCAN+rVV10": {"surface_cell_ang": [[11.31, 0.0], [0.0, 11.31]], "flat": {"shape": "a line", "raised_atoms": 0, "distances_between_neighbours_ang": [2.86], "each_atom's_nearest_in_the_slab_ang": ["Ge 2.68, Ge 2.71", "Ge 2.68, Ge 2.71"], "heights_over_the_clean_slab's_highest_atom_but_H_ang": [1.81, 1.81], "largest_move_of_a_slab_atom_but_H_ang": 0.56, "bader_charge_e": 0.13, "atoms'_Hirshfeld_moments_muB": [0.0, 0.0], "moment_of_the_cell_muB": 0.0, "highest_filled_and_lowest_empty_level_on_the_mesh_from_the_vacuum_eV": [-4.94, -4.19], "binding_within_the_cluster_lifted_off_and_frozen_eV": 2.24, "binding_of_that_frozen_cluster_to_the_slab_eV": 4.3, "distance_to_its_periodic_image_ang": 9.5, "atoms_from_its_middle_ang": ["Sb -1.02 -1.00 0.00", "Sb 1.02 1.00 0.00"], "nearest_slab_atoms_ang": ["Ge 0.52 2.20 -2.34", "Ge -0.52 -2.20 -2.34", "Ge -2.31 -0.49 -2.32", "Ge 2.31 0.49 -2.32"]}, "heaped": {"shape": "a line", "raised_atoms": 1, "distances_between_neighbours_ang": [2.52], "each_atom's_nearest_in_the_slab_ang": ["Ge 4.89", "Ge 2.74, Ge 3.10"], "heights_over_the_clean_slab's_highest_atom_but_H_ang": [4.17, 1.69], "largest_move_of_a_slab_atom_but_H_ang": 0.29, "bader_charge_e": 0.0, "atoms'_Hirshfeld_moments_muB": [0.0, 0.0], "moment_of_the_cell_muB": 0.0, "highest_filled_and_lowest_empty_level_on_the_mesh_from_the_vacuum_eV": [-4.98, -4.44], "binding_within_the_cluster_lifted_off_and_frozen_eV": 2.81, "binding_of_that_frozen_cluster_to_the_slab_eV": 0.97, "distance_to_its_periodic_image_ang": 11.2, "atoms_from_its_middle_ang": ["Sb -0.13 -0.18 1.24", "Sb 0.13 0.18 -1.24"], "nearest_slab_atoms_ang": ["Ge -0.35 -1.27 -3.52", "Ge 2.15 1.55 -3.16"]}}, "states_in_HSE06+D3(BJ)": {"flat": {"moment_of_the_cell_muB": 0.0, "highest_filled_and_lowest_empty_level_on_the_mesh_from_the_vacuum_eV": [-5.06, -3.98]}, "heaped": {"moment_of_the_cell_muB": 0.0, "highest_filled_and_lowest_empty_level_on_the_mesh_from_the_vacuum_eV": [-5.11, -4.24]}, "clean slab": {"band_edges_from_the_vacuum_on_a_2x2_mesh_through_Gamma_eV": [-5.05, -4.41]}, "D3's_part_of_heaped_less_flat_which_can_jump_with_coordination_eV": 0.14}, "lone_adatom": {"binding_against_the_free_atom_eV": {"r²SCAN+rVV10": 2.64, "PBEsol": 2.85, "rev-vdW-DF2": 2.79, "HSE06+D3(BJ)": 2.69}, "in_r²SCAN+rVV10": {"each_atom's_nearest_in_the_slab_ang": ["Ge 2.64, Ge 2.69, Ge 2.70"], "heights_over_the_clean_slab's_highest_atom_but_H_ang": [0.71], "largest_move_of_a_slab_atom_but_H_ang": 0.59, "bader_charge_e": 0.09, "atoms'_Hirshfeld_moments_muB": [0.0], "moment_of_the_cell_muB": 1.0, "highest_filled_and_lowest_empty_level_on_the_mesh_from_the_vacuum_eV": [-4.85, -4.42]}}, "free_atom's_unpaired_electrons": {"r²SCAN+rVV10": 3.0, "PBEsol": 3.0, "rev-vdW-DF2": 3.0, "HSE06+D3(BJ)": 3.0}, "clean_slab_in_r²SCAN+rVV10": {"band_edges_from_the_vacuum_on_a_2x2_mesh_through_Gamma_eV": [-4.95, -4.65]}, "notes_on_the_results": {"doubts": ["Under the lone adatom, a slab atom over 4.5 Å away moved by 0.5 Å, so its energy may include a change of the surface itself.", "The lone adatom is only metastable. A separate search found one that stretches or opens a bond of the surface, and is more strongly bound by 0.26 eV in r²SCAN+rVV10 (9% of its binding)."]}, "run_times": ["relaxations with a learned potential, and not DFT, 5 runs (73 to 74 atoms): 1 to 8 s each on one shared H100.", "search for a cluster's structures on the learned potential PET-MAD-S v1.6.0, 2 runs (73 to 74 atoms): 133 to 209 s each on 8 vCPUs (Intel Xeon).", "search for a cluster's structures on the learned potential PET-OMat-S v1.0.0, 2 runs (73 to 74 atoms): 111 to 184 s each on 8 vCPUs (Intel Xeon).", "r²SCAN+rVV10 points of a first look at a cluster, in the DFT code, 10 runs (73 to 74 atoms): 100 to 530 s each on 8 vCPUs (AMD EPYC, AMD EPYC 9755, Intel Xeon).", "r²SCAN+rVV10 points of a first look at a cluster (first steps chosen on PET-OMat-S v1.0.0, corrected to them), in the DFT code, 10 runs (73 to 74 atoms): 116 to 300 s each on 8 vCPUs (AMD EPYC, AMD EPYC 9755, Intel Xeon).", "r²SCAN+rVV10 points that relax a cluster (first steps chosen on PET-OMat-S v1.0.0, corrected to them), in the DFT code, 3 runs (73 to 74 atoms): 183 to 739 s each on 8 vCPUs (Intel Xeon).", "r²SCAN+rVV10 points that relax a cluster, in the DFT code (74 atoms): 34 s on 8 vCPUs (Intel Xeon).", "r²SCAN+rVV10 points that relax a cluster, with the search for lower states, in the DFT code, 2 runs (74 atoms): 230 to 1,843 s each on 16 vCPUs (AMD EPYC, Intel Xeon).", "r²SCAN+rVV10 points that relax a cluster, with the search for lower states (first steps chosen on PET-OMat-S v1.0.0, corrected to them), in the DFT code, 2 runs (73 to 74 atoms): 440 to 530 s each on 16 vCPUs (AMD EPYC).", "PBEsol points that relax a cluster, with the search for lower states, in the DFT code (74 atoms): 266 s on 16 vCPUs (Intel Xeon).", "rev-vdW-DF2 points that relax a cluster, with the search for lower states, in the DFT code (74 atoms): 454 s on 16 vCPUs (Intel Xeon).", "HSE06+D3(BJ) single point of a cluster on its slab, with the search for lower states, in the DFT code, 3 runs (73 to 74 atoms): 1,110 to 1,383 s each on 32 vCPUs (AMD EPYC, Intel Xeon).", "r²SCAN+rVV10 single points of a cluster lifted off its slab, with the search for lower states, in the DFT code, 2 runs (2 atoms): 43 to 49 s each on 8 vCPUs (AMD EPYC).", "PBEsol points that relax a cluster, with the search for lower states (first steps chosen on PET-OMat-S v1.0.0, corrected to them), in the DFT code, 2 runs (73 to 74 atoms): 229 to 237 s each on 16 vCPUs (AMD EPYC).", "rev-vdW-DF2 points that relax a cluster, with the search for lower states (first steps chosen on PET-OMat-S v1.0.0, corrected to them), in the DFT code, 2 runs (73 to 74 atoms): 717 to 786 s each on 16 vCPUs (Intel Xeon).", "r²SCAN+rVV10 relaxation of a clean slab (72 atoms): 172 s on 16 vCPUs (AMD EPYC).", "test of whether clusters break a slab's bonds, on the learned potential PET-MAD-S v1.6.0 (76 atoms): 97 s on 4 vCPUs (Intel Xeon).", "test of whether clusters break a slab's bonds, on the learned potential PET-OMat-S v1.0.0 (76 atoms): 88 s on 4 vCPUs (Intel Xeon).", "drawing of a cluster's random starts, 14 runs (73 to 78 atoms): 2 to 4 s each on 4 vCPUs (Intel Xeon).", "r²SCAN+rVV10 points of a first look at a cluster (first steps chosen on PET-MAD-S v1.6.0, corrected to them), in the DFT code, 2 runs (73 atoms): 151 to 271 s each on 8 vCPUs (AMD EPYC).", "PBEsol relaxation of a clean slab, 2 runs (72 atoms): 30 to 645 s each on 16 vCPUs (AMD EPYC, Intel Xeon).", "rev-vdW-DF2 relaxation of a clean slab, 2 runs (72 atoms): 38 to 236 s each on 16 vCPUs (AMD EPYC).", "r²SCAN+rVV10 single point of a clean slab, with the search for lower states, in the DFT code (72 atoms): 139 s on 16 vCPUs (AMD EPYC).", "r²SCAN+rVV10 states of a free atom in the DFT code (1 atoms): 122 s on 8 vCPUs (AMD EPYC).", "r²SCAN+rVV10 single point of a clean slab, for its band edges, in the DFT code (72 atoms): 9 s on one H200.", "PBEsol single point of a clean slab, with the search for lower states, in the DFT code (72 atoms): 320 s on 16 vCPUs (Intel Xeon).", "PBEsol states of a free atom in the DFT code (1 atoms): 46 s on 8 vCPUs (Intel Xeon).", "rev-vdW-DF2 single point of a clean slab, with the search for lower states, in the DFT code (72 atoms): 114 s on 16 vCPUs (AMD EPYC).", "rev-vdW-DF2 states of a free atom in the DFT code (1 atoms): 109 s on 8 vCPUs (Intel Xeon).", "HSE06+D3(BJ) single point of a clean slab, with the search for lower states, in the DFT code (72 atoms): 42 s on one H200.", "HSE06+D3(BJ) states of a free atom in the DFT code (1 atoms): 38 s on 8 vCPUs (Intel Xeon).", "HSE06+D3(BJ) single point of a clean slab, for its band edges, in the DFT code (72 atoms): 19 s on one H200."]}